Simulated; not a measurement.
{"series": "NH₂ replaced by Cl, on aminated monoclinic HfO₂(001), with 3.8 bridging NH₂ and 3.8 bridging OH per nm²", "what_changes": "the coverage", "about": "These values are gathered from the members' own records, and the series may have further members that aren't given here. A pair of members is compared in the methods that have both. The methods disagree on it if two put it in opposite orders, each by more than any stated margin, and it's otherwise too close to tell if one is within that margin. Signs are counted likewise. A percentage is null where the mean size is within the margin. Agreement between methods doesn't show that they're right.", "quantities": [{"quantity": "the mean energy of NH₂(surface) + HCl(g) → Cl(surface) + NH₃(g), in eV"}, {"quantity": "the rise of the vacuum level over the slab's inside, in eV", "methods_and_checks": [{"for": ["0.9 per nm², or 1/4 for each (1×1) cell of the unreconstructed face", "1.9 per nm², or 1/2 for each (1×1) cell of the unreconstructed face", "2.8 per nm², or 3/4 for each (1×1) cell of the unreconstructed face"], "about": "r²SCAN+rVV10, on the lowest structures that a search on learned potentials and DFT's relaxations found. A mean or a change counts from the starting surface. RPBE, rev-vdW-DF2 and HSE06 are single points on the r²SCAN+rVV10 structures and lattice, and of those only rev-vdW-DF2 has dispersion. The cell keeps the untreated lattice, so a modified layer can be strained. Energies have no zero-point, thermal or spin–orbit terms, and none is a barrier. These values haven't been checked against measurements. A rebuilt layer's shift of levels depends on the structure that its search ended in, which all the methods share. In 76 such layers a second search moved it by a mean 22% (0.24 eV) in r²SCAN+rVV10, and by up to 2 eV, with a change of sign. It moved 78 plain overlayers' shifts by a mean 4%, and seven of those by 0.05 to 0.5 eV."}, {"for": ["3.8 per nm², or 1 for each (1×1) cell of the unreconstructed face"], "about": "r²SCAN+rVV10, on the lowest structures that a search on learned potentials and DFT's relaxations found. A mean or a change counts from the starting surface. RPBE, rev-vdW-DF2 and HSE06 are single points on the r²SCAN+rVV10 structures and lattice, and of those only rev-vdW-DF2 has dispersion. The cell keeps the untreated lattice, so a modified layer can be strained. Energies have no zero-point, thermal or spin–orbit terms, and none is a barrier. These values haven't been checked against measurements. "}], "members": [{"member": "0.9 per nm², or 1/4 for each (1×1) cell of the unreconstructed face", "note": "Its own record lists a doubt.", "RPBE": -0.14, "rev-vdW-DF2": -0.16, "HSE06": -0.12}, {"member": "1.9 per nm², or 1/2 for each (1×1) cell of the unreconstructed face", "note": "Its own record lists a doubt.", "rev-vdW-DF2": 0.61, "HSE06": 0.7}, {"member": "2.8 per nm², or 3/4 for each (1×1) cell of the unreconstructed face", "note": "Its own record lists a doubt.", "RPBE": 1.28, "rev-vdW-DF2": 1.22, "HSE06": 1.34}, {"member": "3.8 per nm², or 1 for each (1×1) cell of the unreconstructed face", "note": "Its own record lists a doubt.", "r²SCAN+rVV10": 1.4, "RPBE": 1.42, "rev-vdW-DF2": 1.35, "HSE06": 1.43}]}]}